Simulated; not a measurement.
{"formula": "Ti3Ru5P4", "space_group": "Pm", "property": "plasma frequency and Fermi velocity", "method": {"name": "r²SCAN", "program": "The DFT code and BoltzTraP2 26.3.1", "known_error": "In our tests on 28 metals, its plasma frequencies missed the measured ones by 13% in the median and were mostly too high, most of all in the magnets Fe and FeSn, at 1.7 and 2.6 times the measured."}, "notes": ["BoltzTraP2 interpolated the bands from 923 irreducible k-points. The sums over the Fermi surface are at 300 K, without spin–orbit coupling. The plasma frequency is Drude's, unscreened. All electrons are taken to have one mean free path λ, which isn't calculated. Correlations that make electrons heavier are left out."], "structure": {"cell": {"a": 6.175, "b": 3.756, "c": 6.977, "beta": 90.4}, "sites": [["Ti", "1a", 0, 0, 0], ["Ti", "1a", 0.499, 0, 0.1557], ["Ti", "1b", 0.0466, 0.5, 0.6452], ["Ru", "1a", 0.3762, 0, 0.7606], ["Ru", "1a", 0.8763, 0, 0.3876], ["Ru", "1b", 0.1743, 0.5, 0.2628], ["Ru", "1b", 0.5582, 0.5, 0.4905], ["Ru", "1b", 0.6746, 0.5, 0.885], ["P", "1a", 0.2555, 0, 0.4501], ["P", "1a", 0.7503, 0, 0.6962], ["P", "1b", 0.2914, 0.5, 0.9458], ["P", "1b", 0.7907, 0.5, 0.207]], "relaxed_in": "r²SCAN", "starting_structure": "a guess, made by putting other elements into another crystal's structure, and relaxing or resizing it with learned potentials"}, "values": {"plasma_frequency_eV": 1.62, "rms_fermi_velocity_1e5_m_per_s": 1.59, "resistivity_times_mean_free_path_1e-16_ohm_m2": 32.1, "lowest_plasma_frequency_eV": 0.85, "highest_plasma_frequency_eV": 2.31, "resistivity_times_mean_free_path_along_best_axis_1e-16_ohm_m2": 16.6, "resistivity_times_mean_free_path_along_worst_axis_1e-16_ohm_m2": 102}, "ground_state": {"method": "r²SCAN", "program": "dft", "energy_above_hull_meV_per_atom": 0, "magnetic_order": "none"}, "notes_on_the_results": {"notes": ["The plasma frequency is 2.31 eV along b, 1.35 at 12° from the normal to the ab plane and 0.85 at 12° from a, with a root mean square of 1.62. On their own k-mesh, these sums have 0.54 states per eV and atom at the Fermi level.", "The resistivity times λ is 16.6 × 10⁻¹⁶ Ω m² along b, 42.7 at 8° from the normal to the ab plane and 102 at 8° from a, with a harmonic mean of 32.1."]}, "run_times": {"this_property": ["r²SCAN single point with band energies, 5 runs (12 atoms, 280 k-points): from 18 s (bands at 130 k-points) to 46 s (bands at 923 k-points) on 16 vCPUs (AMD EPYC), summing to 2.2 min.", "BoltzTraP2, band interpolation and Boltzmann transport, 3 runs (12 atoms, 5 bands): from 4 s (130 irreducible k-points) to 7 s (923 irreducible k-points) on 4 vCPUs (AMD EPYC), summing to 16 s.", "Together these used 37 vCPU-minutes."]}}